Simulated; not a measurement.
{"series": "Local modes of an interstitial atom in wurtzite GaN", "what_changes": "the atom, with its charge", "about": "These values are gathered from the members' own records, and the series may have further members that aren't given here. A pair of members is compared in the methods that have both. The methods disagree on it if two put it in opposite orders, each by more than any stated margin, and it's otherwise too close to tell if one is within that margin. Signs are counted likewise. A percentage is null where the mean size is within the margin. Agreement between methods doesn't show that they're right.", "quantities": [{"quantity": "the harmonic wavenumber of the highest local vibrational mode of the defect's light atoms and their neighbours, in cm⁻¹", "methods_and_checks": [{"for": ["H_i(+1)", "H_i(-1)"], "about": "Plane-wave PAW DFT in VASP, by finite displacements, in cells of 64 to 224 sites. Each method relaxes the defect itself, on one fixed lattice. A mode counts as local only outside the host's phonon bands, so a defect with none may still vibrate faster than one whose mode lies in a gap between them. Another method's value is for the mode that is highest in r²SCAN, though it may not be that method's own highest. It's r²SCAN's value times their ratio, which may be from a smaller cell or fewer k-points. A small v is a vacancy. For modes of H, r²SCAN passed a check against 43 measured lines, mostly stretches, in Si, Ge, III–V and II–VI compounds and oxides. Taking the anharmonic fundamental where one is given, it was 3.3% off on average and 12% at worst, and its changes between defects in one host were 15% off, with the right sign in all 61 that were over 3%. Ten of those stretches have only a harmonic value, which was 5% too high on average. With the same anharmonic shifts, HSE06 was about 4% off (mostly too high), PBEsol 6% (mostly too low) and RPBE 3%."}, {"for": ["Li_i(+1)", "Be_i(+2)", "N_i(+1)", "N_i(+2)", "N_i(-1)", "N_i(0)", "O_i(-2)", "O_i(0)", "F_i(+1)", "F_i(-1)"], "about": "Plane-wave PAW DFT in VASP, by finite displacements, in cells of 64 to 224 sites. Each method relaxes the defect itself, on one fixed lattice. A mode counts as local only outside the host's phonon bands, so a defect with none may still vibrate faster than one whose mode lies in a gap between them. Another method's value is for the mode that is highest in r²SCAN, though it may not be that method's own highest. It's r²SCAN's value times their ratio, which may be from a smaller cell or fewer k-points. A small v is a vacancy. For modes of heavier atoms, r²SCAN passed a check against 45 measured lines in semiconductors, with none in an oxide. It found no mode for one. Its harmonic values of the rest were 2.0% off on average and 9% at worst, and its changes between defects in one host were 8% off, with the right sign in 269 of the 270 that were over 3%. HSE06 was about 2% off, and PBEsol and RPBE 3 to 4% too low."}], "members": [{"member": "H_i(+1)", "note": "In r²SCAN it lies 381% above the host's phonon bands. The light atom with the largest share is H (94%), which is nearest to N at 1.01 Å and Ga at 1.91 Å.", "r²SCAN": 3568.0, "HSE06": 3652.0, "PBEsol": 3458.0, "RPBE": 3537.0}, {"member": "H_i(-1)", "note": "In r²SCAN it lies 97% above the host's phonon bands. The light atom with the largest share is H (96%), which is nearest to Ga at 1.82 Å and Ga at 1.82 Å.", "r²SCAN": 1462.0, "HSE06": 1465.0, "PBEsol": 1399.0, "RPBE": 1419.0}, {"member": "Li_i(+1)", "note": "In r²SCAN it lies in the gap between the host's phonon bands, from 342 to 538 cm⁻¹. The light atom with the largest share is Li (37%), which is nearest to N at 1.95 Å and N at 1.95 Å.", "r²SCAN": 519.0, "HSE06": 515.0, "PBEsol": 504.0, "RPBE": 513.0}, {"member": "Be_i(+2)", "note": "In r²SCAN it lies 11% above the host's phonon bands. The light atom with the largest share is Be (63%), which is nearest to N at 1.68 Å and N at 1.68 Å.", "r²SCAN": 821.0, "HSE06": 836.0, "PBEsol": 809.0, "RPBE": 819.0}, {"member": "N_i(+1)", "note": "In r²SCAN it lies 103% above the host's phonon bands. The light atom with the largest share is N (49%), which is nearest to N at 1.27 Å and Ga at 1.95 Å.", "r²SCAN": 1509.0, "HSE06": 1582.0, "PBEsol": 1494.0, "RPBE": 1485.0}, {"member": "N_i(+2)", "note": "In r²SCAN it lies 140% above the host's phonon bands. The light atom with the largest share is N (50%), which is nearest to N at 1.19 Å and Ga at 2.07 Å.", "r²SCAN": 1780.0, "HSE06": 1930.0, "PBEsol": 1729.0, "RPBE": 1727.0}, {"member": "N_i(-1)", "note": "In r²SCAN it lies 43% above the host's phonon bands. The light atom with the largest share is N (44%), which is nearest to N at 1.45 Å and Ga at 1.84 Å.", "r²SCAN": 1062.0, "HSE06": 1120.0, "PBEsol": 1073.0, "RPBE": 1061.0}, {"member": "N_i(0)", "note": "In r²SCAN it lies 70% above the host's phonon bands. The light atom with the largest share is N (48%), which is nearest to N at 1.35 Å and Ga at 1.89 Å.", "r²SCAN": 1258.0, "HSE06": 1323.0, "PBEsol": 1256.0, "RPBE": 1245.0}, {"member": "O_i(-2)", "note": "In r²SCAN it lies 16% above the host's phonon bands. The light atom with the largest share is O (13%), which is nearest to Ga at 1.89 Å and Ga at 1.90 Å.", "r²SCAN": 864.0, "HSE06": 861.0, "PBEsol": 834.0, "RPBE": 852.0}, {"member": "O_i(0)", "note": "In r²SCAN it lies 39% above the host's phonon bands. The light atom with the largest share is O (56%), which is nearest to N at 1.46 Å and Ga at 1.82 Å.", "r²SCAN": 1032.0, "HSE06": 1100.0, "PBEsol": 1017.0, "RPBE": 1005.0}, {"member": "F_i(+1)", "note": "In r²SCAN it lies 5% above the host's phonon bands, but so near them that the longest longitudinal optical waves, which the cell lacks, may reach it. The light atom with the largest share is F (47%), which is nearest to N at 1.52 Å and Ga at 1.92 Å.", "r²SCAN": 777.0, "HSE06": 887.0, "PBEsol": 748.0, "RPBE": 740.0}, {"member": "F_i(-1)", "note": "In r²SCAN it lies 10% above the host's phonon bands. It's mostly a motion of the atoms about the light ones.", "r²SCAN": 814.0, "HSE06": 815.0, "PBEsol": 788.0, "RPBE": 802.0}], "agreement": {"margin": 10.0, "all methods": {"on_each_member's_sign": {"agree": 12, "disagree": 0}, "on_each_pair's_order": {"agree": 62, "disagree": 3, "too_close_to_tell": 1}}, "HSE06 against r²SCAN": {"on_each_member's_sign": {"agree": 12, "disagree": 0}, "on_each_pair's_order": {"agree": 62, "disagree": 3, "too_close_to_tell": 1}, "mean_difference": 51.7, "mean_absolute_difference_as_percent_of_the_mean_size": 4.1, "mean_absolute_difference_in_changes_between_members_as_percent_of_their_mean_size": 7.3}, "PBEsol against r²SCAN": {"on_each_member's_sign": {"agree": 12, "disagree": 0}, "on_each_pair's_order": {"agree": 65, "disagree": 0, "too_close_to_tell": 1}, "mean_difference": -29.8, "mean_absolute_difference_as_percent_of_the_mean_size": 2.5, "mean_absolute_difference_in_changes_between_members_as_percent_of_their_mean_size": 4.4}, "RPBE against r²SCAN": {"on_each_member's_sign": {"agree": 12, "disagree": 0}, "on_each_pair's_order": {"agree": 65, "disagree": 0, "too_close_to_tell": 1}, "mean_difference": -21.8, "mean_absolute_difference_as_percent_of_the_mean_size": 1.7, "mean_absolute_difference_in_changes_between_members_as_percent_of_their_mean_size": 2.5}}}]}